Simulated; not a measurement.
{"material": "Pm-3n Cr₃Si(100) on Pnma Sr₃GeO(010)", "family": "metals on semiconductors and insulators", "design": {"substrate": "Sr3GeO", "film": "Cr3Si", "fit": 1}, "method": "One abrupt interface between two stoichiometric slabs in vacuum, at 0 K, with the film strained to the substrate. Indices are on the axes of each space group's standard setting. Each crystal was relaxed beforehand in r²SCAN+rVV10 in VASP. The learned potential PET-MAD ranked its faces and endings, and with D3 chose the arrangement, and but for magnetic metals and some other magnets set the film's thinning and inner displacements and each slab's far face, which DFT holds as they are. r²SCAN+rVV10 in our DFT code (PAW, 480 eV, dipole correction) relaxed up to 6 Å on each side of the interface, and the same atoms of each slab alone, for up to three pairs of endings. The values are those of the pair with the highest work of separation less the cost of its two cuts, which is the potential's less what the bare slabs gain in DFT. Band edges are those of the unstrained bulk crystals in HSE06, plus any spin–orbit shift from r²SCAN in VASP, lined up by the atoms' potentials in each slab's middle, and followed to the interface along any field there.", "check_against_measurements": {"summary": "The barriers were compared with published measurements on 249 pairs, whatever face was measured and with a pair's two barriers related by its measured gap, and were 0.45 eV off for electrons and 0.53 for holes (root mean square), with the largest misses on wide gaps. Their differences between two substrates under one metal beat predicting none, though for electrons only narrowly without the gaps of over 5 eV, but those between two metals on one substrate didn't: they were 0.44 eV off against 0.38, though 70% of those measured at 0.2 eV or more had the right sign. The works were compared with those of 62 pairs, mostly from liquid drops on ceramics or glass and then raised by 28% (the median by which the solid metals' calculated surface energies exceed their liquids' measured surface tensions), and were 0.76 J/m² too high on average, most of all on nitrides, SiC and diamond, and their differences were worse than predicting none (1.04 against 0.54 J/m²). The dipole is unchecked. Where two metals' barriers were calculated to differ by 0.65 eV or more, the measured difference was typically a third of that, so a ranking of metals is the calculation's, and may not hold in real contacts. The 25 electron barriers that were calculated at 0.6 eV or less, with 1.5 eV or more for holes, were 0.5 eV too low on average. About a fifth of the library was added after this comparison: most of its magnets, ordered alloys and semimetals, every crystal of over 24 atoms, and those with Pr, Nd or a noble gas. Eleven electron barriers with those metals, seven of them Cr's, were then 0.77 eV off, or 0.43 without Cr on BN, which was 2.2 eV too low. Three more were stopped unfinished.", "properties": {"electron barrier": {"bar": "missed, with an error in a change of substrate of 0.63 eV, against a bar of 0.40 and 1.31 for predicting no change", "least_change_taken_as_resolved": "0.65 eV"}, "hole barrier": {"bar": "missed, with an error in a change of substrate of 0.80 eV, against a bar of 0.40 and 1.71 for predicting no change", "least_change_taken_as_resolved": "0.8 eV"}}, "failed": {"a barrier's change between two metals on one substrate": "an error of 0.44 eV, against a bar of 0.40 and 0.38 for predicting no change", "work of separation": "an error in a change of 1.04 J/m², against a bar of 0.45 and 0.54 for predicting no change"}}, "known_limit": "Against measurements of liquid metals on crystals with a gap, this method's works of separation did worse than predicting no change. They are those of ideal, clean faces, and can be many times the measured ones, above all on diamond, SiC and nitrides.", "warnings": ["Nothing tests how far the two crystals would react in time, or whether this interface could be grown. Other faces, endings or oxygen contents can give very different values."], "caution": "Some of these results are doubtful; see the notes after them.", "substrate": {"formula": "Sr3GeO", "space_group": "Pnma", "lattice_lengths_A": [7.117, 10.069, 7.128], "face": "(010)", "cells_in_the_ending": 1, "outer_planes_before_relaxing": "Sr₂O, Sr₂Ge₂ at 2.5 Å (the cut goes through a plane of Sr₄O₂, and leaves it partly filled, with Sr₂O)", "on_the_relaxed_bare_face": "each element's outermost atom lies at a depth of 0.0 Å for Sr, 0.1 Å for O and 2.4 Å for Ge", "hse06_gap_eV": 0.66, "r2scan_rvv10_gap_without_spin_orbit_coupling_eV": 0.51, "spin_orbit_coupling_included": true, "bare_ionisation_energy_eV": 1.85, "bare_electron_affinity_eV": 1.2}, "film": {"formula": "Cr3Si", "space_group": "Pm-3n", "lattice_lengths_A": [4.466, 4.466, 4.466], "face": "(100)", "cells_in_the_ending": 1, "outer_planes_before_relaxing": "Cr, Cr₂Si at 1.1 Å, Cr at 2.2 Å", "on_the_relaxed_bare_face": "each element's outermost atom lies at a depth of 0.0 Å for Cr and 0.8 Å for Si", "note": "The lattice lengths are the unstrained crystal's, and the bare levels the strained film's.", "bare_work_function_eV": 4.14}, "fit": "5 cells of Cr₃Si(100) on 2 of Sr₃GeO(010), with [02-1] along [10-1], in 101.5 Å² and 220 atoms; the film is strained by +0.9% and +0.8% in the plane and −0.3% along its normal", "values": {"electron_barrier_eV": 0.73, "hole_barrier_eV": -0.07, "work_of_separation_J_per_m2": 1.72, "shortest_distance_across_A": 1.81, "interface_dipole_eV": 2.22}, "standard_errors": {"electron_barrier_eV": 0.2, "hole_barrier_eV": 0.2, "interface_dipole_eV": 0.2}, "definitions": {"electron_barrier_eV": "The substrate's conduction edge less the Fermi level.", "hole_barrier_eV": "The Fermi level less the substrate's valence edge.", "work_of_separation_J_per_m2": "The energy to part the interface into two relaxed slabs, with the film still strained.", "shortest_distance_across_A": "The shortest distance between an atom of the substrate and one of the film.", "interface_dipole_eV": "How far joining raises the film's levels against the substrate's, from where a common vacuum level puts them.", "standard_errors": "Rough allowances for tied endings, a field in a slab, charge in r²SCAN's bands or a semimetal's gap on the k-mesh. They aren't statistical, and leave out the method's own error."}, "search": ["the learned potential PET-MAD, with D3's dispersion, relaxed 32 placings of 2 pairs of endings, and has a work of separation of 1.64 J/m² for this one", "Sr₃GeO ends, before relaxing and in one cell of its face, in Sr₂O, Sr₂Ge₂ at 2.5 Å (the cut goes through a plane of Sr₄O₂, and leaves it partly filled, with Sr₂O)", "Cr₃Si ends, before relaxing and in one cell of its face, in Cr, Cr₂Si at 1.1 Å, Cr at 2.2 Å"], "other_endings": ["in the same DFT with Cr₃Si ending in Cr₂Si, Cr at 1.1 Å, Cr₂Si at 2.2 Å, which ranks 0.31 J/m² behind: electron barrier 0.85 eV, hole barrier −0.19 eV, dipole +2.71 eV and work of separation 1.48 J/m², with a bare work function of 4.76 eV for Cr₃Si and Si–O nearest across (its joined cell's furthest atom, of Sr, moved 2.21 Å; less sure, for charge in r²SCAN's own bands, a negative barrier, states deep in a bare slab's gap, a rearranged joined cell and a rearranged bare slab)"], "bonding": "shortest distance across 1.81 Å (Cr–O, the film's atom first); contacts within 1.17 times their covalent radii and 0.7 Å of both atoms' shortest: Cr–O 2.0 per nm² at 1.81–1.83 Å, Cr–Ge 1.0 per nm² at 2.41 Å, Cr–Sr 12.8 per nm² at 2.99–3.76 Å, Si–Sr 3.9 per nm² at 3.21–3.48 Å", "structure": {"cell_A": [[7.117, 7.128, 0.0], [-7.117, 7.128, 0.0], [0.0, 0.0, 51.84]], "symbols": "O Sr Sr Sr Sr Ge Ge Sr Sr O O Sr Sr Sr Sr Ge Ge Sr Sr O O Sr Sr Sr Sr Ge Ge Sr Sr O O Sr Sr Sr Sr Ge Ge Sr Sr O O Sr Sr Sr Sr Ge Ge Sr Sr O O Sr Sr Sr Sr Ge Ge Sr Sr O O Sr Sr Sr Sr Ge Ge Sr Sr O O Sr Sr Sr Sr Ge Ge Sr Sr O O Sr Sr Sr Sr Ge Ge Sr Sr O O Sr Sr Sr Sr Ge Ge Sr Sr O Cr Cr Si Cr Cr Cr Si Cr Cr Cr Si Cr Cr Cr Si Cr Cr Cr Si Cr Cr Cr Si Cr Cr Cr Si Cr Cr Cr Si Cr Cr Cr Si Cr Cr Cr Si Cr Cr Cr Si Cr Cr Cr Si Cr Cr Cr Si Cr Cr Cr Si Cr Cr Cr Si Cr Cr Cr Si Cr Cr Cr Si Cr Cr Cr Si Cr Cr Cr Si Cr Cr Cr Si Cr Cr Cr Si Cr Cr Cr Si Cr Cr Cr Si Cr Cr Cr Si Cr Cr Cr Si Cr Cr Cr Si Cr Cr Cr Si Cr Cr Cr Si Cr Cr Cr Si Cr Cr Cr Si Cr", "substrate_atoms": 100, "positions_from_the_learned_potential_A": [[3.64, 3.91, 6.62], [2.04, 5.38, 6.86], [-1.61, 12.13, 6.82], [-0.1, 7.74, 8.92], [-3.65, 9.92, 8.65], [3.86, 6.9, 8.93], [0.24, 3.67, 8.97], [-1.58, 12.24, 11.07], [2.01, 5.51, 11.06], [0.03, 0.05, 11.39], [-3.54, 10.64, 11.46], [1.61, 2.0, 11.75], [-1.99, 8.71, 11.75], [0.04, 6.72, 13.95], [3.6, 3.97, 13.95], [-3.68, 7.16, 13.95], [-0.12, 10.67, 13.95], [-1.95, 8.74, 16.17], [1.61, 1.95, 16.17], [3.56, 3.56, 16.47], [0.0, 0.0, 16.47], [1.95, 5.52, 16.76], [-1.61, 12.3, 16.76], [-0.04, 7.53, 18.98], [-3.6, 10.29, 18.98], [3.68, 7.1, 18.98], [0.12, 3.59, 18.98], [-1.61, 12.3, 21.21], [1.95, 5.52, 21.21], [0.0, 0.0, 21.5], [3.56, 3.56, 21.5], [1.61, 1.95, 21.79], [-1.95, 8.74, 21.79], [0.04, 6.72, 24.02], [3.6, 3.97, 24.02], [-3.68, 7.16, 24.02], [-0.12, 10.67, 24.02], [-1.98, 8.77, 26.37], [1.7, 1.96, 26.6], [-3.51, 10.72, 26.42], [7.06, 7.11, 26.75], [1.95, 5.36, 26.71], [-1.79, 12.33, 27.23], [0.18, 6.92, 28.98], [-3.84, 9.86, 30.71], [3.4, 7.52, 28.45], [0.03, 3.62, 28.81], [3.61, 6.76, 31.3], [0.75, 9.36, 31.24], [0.9, 6.78, 31.25], [-3.48, 3.91, 6.62], [-5.08, 5.38, 6.86], [-1.61, 5.0, 6.82], [-0.1, 0.61, 8.92], [3.47, 9.92, 8.65], [-3.26, 6.9, 8.93], [0.24, 10.8, 8.97], [-1.58, 5.11, 11.07], [-5.11, 5.51, 11.06], [0.03, 7.18, 11.39], [3.58, 10.64, 11.46], [1.61, 9.12, 11.75], [5.13, 8.71, 11.75], [0.04, 13.85, 13.95], [-3.51, 3.97, 13.95], [3.44, 7.16, 13.95], [-0.12, 3.54, 13.95], [5.17, 8.74, 16.17], [1.61, 9.08, 16.17], [3.56, 10.69, 16.47], [-0.0, 7.13, 16.47], [-5.17, 5.52, 16.76], [-1.61, 5.17, 16.76], [-0.04, 0.41, 18.98], [3.51, 10.29, 18.98], [-3.44, 7.1, 18.98], [0.12, 10.72, 18.98], [-1.61, 5.17, 21.21], [-5.17, 5.52, 21.21], [-0.0, 7.13, 21.5], [3.56, 10.69, 21.5], [1.61, 9.08, 21.79], [5.17, 8.74, 21.79], [0.04, 13.85, 24.02], [-3.51, 3.97, 24.02], [3.44, 7.16, 24.02], [-0.12, 3.54, 24.02], [5.24, 8.77, 26.16], [1.72, 8.97, 26.19], [-3.63, 3.66, 26.49], [-0.0, 7.11, 26.47], [-5.2, 5.61, 26.8], [-1.66, 5.22, 26.65], [-0.38, 0.63, 29.26], [3.77, 10.47, 29.0], [-3.34, 7.07, 29.06], [-1.08, 11.8, 30.46], [-1.33, 4.96, 31.32], [-5.23, 5.8, 31.29], [2.94, 10.71, 31.24], [-3.29, 10.24, 44.99], [-1.0, 9.47, 44.99], [3.55, 5.58, 45.22], [-1.43, 12.0, 44.22], [3.2, 4.54, 42.95], [-4.64, 9.48, 42.95], [-2.14, 9.86, 42.91], [-1.43, 12.0, 41.89], [-3.22, 10.22, 40.74], [-1.06, 9.5, 40.74], [3.55, 5.58, 40.74], [-1.43, 12.0, 39.64], [3.2, 4.51, 38.53], [-4.63, 9.5, 38.53], [-2.14, 9.86, 38.53], [-1.43, 12.0, 37.43], [-3.2, 10.21, 36.28], [-1.09, 9.52, 36.3], [3.55, 5.57, 36.36], [-1.45, 12.01, 35.13], [3.21, 4.53, 34.15], [-4.64, 9.52, 34.1], [-2.13, 9.88, 33.95], [-1.11, 11.86, 32.9], [0.98, 8.82, 44.99], [3.27, 8.05, 44.99], [0.7, 11.29, 45.22], [2.84, 10.57, 44.22], [0.36, 10.24, 42.95], [-0.37, 8.06, 42.95], [2.13, 8.43, 42.91], [2.84, 10.57, 41.89], [1.05, 8.8, 40.74], [3.21, 8.07, 40.74], [0.71, 11.29, 40.74], [2.84, 10.57, 39.64], [0.35, 10.21, 38.53], [-0.36, 8.08, 38.53], [2.13, 8.43, 38.53], [2.84, 10.57, 37.45], [1.07, 8.78, 36.32], [3.19, 8.08, 36.31], [0.7, 11.29, 36.34], [2.84, 10.56, 35.18], [0.33, 10.24, 34.18], [-0.35, 8.1, 34.18], [2.14, 8.43, 34.04], [3.26, 10.4, 33.0], [-4.71, 5.97, 44.99], [-2.42, 5.2, 44.99], [-4.99, 8.43, 45.22], [-2.85, 7.72, 44.22], [-5.34, 7.39, 42.95], [1.05, 12.33, 42.95], [-3.57, 5.58, 42.91], [-2.85, 7.72, 41.89], [-4.65, 5.94, 40.74], [-2.48, 5.22, 40.74], [-4.99, 8.43, 40.74], [-2.85, 7.72, 39.64], [-5.34, 7.36, 38.53], [1.06, 12.36, 38.53], [-3.56, 5.58, 38.53], [-2.86, 7.72, 37.48], [-4.62, 5.94, 36.31], [-2.51, 5.22, 36.32], [-4.99, 8.44, 36.31], [-2.86, 7.73, 35.14], [-5.33, 7.36, 34.13], [1.03, 12.37, 34.2], [-3.56, 5.54, 34.04], [-2.95, 7.72, 33.15], [-0.44, 4.54, 44.99], [1.85, 3.77, 44.99], [-0.72, 7.01, 45.22], [1.42, 6.3, 44.22], [-1.07, 5.96, 42.95], [-1.79, 3.78, 42.95], [0.7, 4.16, 42.91], [1.42, 6.29, 41.89], [-0.38, 4.52, 40.74], [1.79, 3.8, 40.74], [-0.72, 7.01, 40.74], [1.42, 6.29, 39.64], [-1.07, 5.94, 38.53], [-1.79, 3.8, 38.53], [0.71, 4.16, 38.53], [1.42, 6.29, 37.45], [-0.35, 4.51, 36.32], [1.76, 3.79, 36.29], [-0.73, 7.02, 36.34], [1.43, 6.3, 35.18], [-1.09, 5.94, 34.21], [-1.79, 3.78, 34.18], [0.7, 4.21, 34.0], [0.93, 6.52, 33.02], [5.25, 7.39, 44.99], [0.43, 13.75, 44.99], [-2.14, 2.73, 45.22], [-0.01, 2.02, 44.22], [4.63, 8.81, 42.95], [3.9, 6.63, 42.95], [6.4, 7.01, 42.91], [-0.01, 2.02, 41.89], [5.32, 7.37, 40.74], [0.36, 13.78, 40.74], [-2.14, 2.73, 40.74], [-0.01, 2.02, 39.64], [4.62, 8.79, 38.53], [3.91, 6.65, 38.53], [6.4, 7.01, 38.53], [0.0, 2.01, 37.46], [5.35, 7.35, 36.28], [0.34, 13.78, 36.28], [-2.12, 2.72, 36.33], [0.0, 2.01, 35.1], [4.62, 8.77, 34.12], [3.91, 6.63, 34.25], [6.39, 6.98, 33.92], [0.27, 1.96, 33.1]], "relaxed_positions_A": [[3.64, 3.91, 6.62], [2.04, 5.38, 6.86], [-1.61, 12.13, 6.82], [-0.1, 7.74, 8.92], [-3.65, 9.92, 8.65], [3.86, 6.9, 8.93], [0.24, 3.67, 8.97], [-1.58, 12.24, 11.07], [2.01, 5.51, 11.06], [0.03, 0.05, 11.39], [-3.54, 10.64, 11.46], [1.61, 2.0, 11.75], [-1.99, 8.71, 11.75], [0.04, 6.72, 13.95], [3.6, 3.97, 13.95], [-3.68, 7.16, 13.95], [-0.12, 10.67, 13.95], [-1.95, 8.74, 16.17], [1.61, 1.95, 16.17], [3.56, 3.56, 16.47], [0.0, 0.0, 16.47], [1.95, 5.52, 16.76], [-1.61, 12.3, 16.76], [-0.04, 7.53, 18.98], [-3.6, 10.29, 18.98], [3.68, 7.1, 18.98], [0.12, 3.59, 18.98], [-1.61, 12.3, 21.21], [1.95, 5.52, 21.21], [0.0, 0.0, 21.5], [3.56, 3.56, 21.5], [1.61, 1.95, 21.79], [-1.95, 8.74, 21.79], [0.04, 6.72, 24.02], [3.6, 3.97, 24.02], [-3.68, 7.16, 24.02], [-0.12, 10.67, 24.02], [-1.96, 8.77, 26.32], [1.74, 1.91, 26.56], [-3.51, 10.7, 26.39], [7.07, 7.11, 26.71], [1.9, 5.3, 26.64], [-1.81, 12.33, 27.16], [0.24, 6.94, 28.95], [-4.12, 10.03, 30.66], [3.43, 7.43, 28.4], [0.02, 3.64, 28.8], [3.41, 6.96, 31.35], [0.42, 9.46, 31.29], [0.81, 6.92, 31.29], [-3.48, 3.91, 6.62], [-5.08, 5.38, 6.86], [-1.61, 5.0, 6.82], [-0.1, 0.61, 8.92], [3.47, 9.92, 8.65], [-3.26, 6.9, 8.93], [0.24, 10.8, 8.97], [-1.58, 5.11, 11.07], [-5.11, 5.51, 11.06], [0.03, 7.18, 11.39], [3.58, 10.64, 11.46], [1.61, 9.12, 11.75], [5.13, 8.71, 11.75], [0.04, 13.85, 13.95], [-3.51, 3.97, 13.95], [3.44, 7.16, 13.95], [-0.12, 3.54, 13.95], [5.17, 8.74, 16.17], [1.61, 9.08, 16.17], [3.56, 10.69, 16.47], [0.0, 7.13, 16.47], [-5.17, 5.52, 16.76], [-1.61, 5.17, 16.76], [-0.04, 0.41, 18.98], [3.51, 10.29, 18.98], [-3.44, 7.1, 18.98], [0.12, 10.72, 18.98], [-1.61, 5.17, 21.21], [-5.17, 5.52, 21.21], [0.0, 7.13, 21.5], [3.56, 10.69, 21.5], [1.61, 9.08, 21.79], [5.17, 8.74, 21.79], [0.04, 13.85, 24.02], [-3.51, 3.97, 24.02], [3.44, 7.16, 24.02], [-0.12, 3.54, 24.02], [5.28, 8.82, 26.17], [1.75, 8.94, 26.14], [-3.63, 3.64, 26.51], [-0.0, 7.11, 26.46], [-5.24, 5.55, 26.81], [-1.71, 5.24, 26.67], [-0.42, 0.64, 29.23], [3.7, 10.41, 29.08], [-3.34, 7.06, 29.04], [-1.29, 12.03, 30.56], [-1.35, 5.11, 31.3], [-5.3, 5.82, 31.29], [2.67, 10.63, 31.27], [-3.41, 10.34, 45.08], [-1.12, 9.57, 45.07], [3.43, 5.68, 45.31], [-1.55, 12.1, 44.31], [3.08, 4.63, 43.04], [-4.76, 9.58, 43.04], [-2.27, 9.96, 43.0], [-1.55, 12.1, 41.98], [-3.35, 10.32, 40.83], [-1.19, 9.6, 40.83], [3.43, 5.68, 40.83], [-1.55, 12.1, 39.73], [3.07, 4.61, 38.61], [-4.76, 9.6, 38.62], [-2.27, 9.96, 38.61], [-1.56, 12.1, 37.49], [-3.32, 10.31, 36.35], [-1.22, 9.61, 36.37], [3.43, 5.66, 36.41], [-1.57, 12.11, 35.23], [3.06, 4.59, 34.21], [-4.75, 9.63, 34.18], [-2.27, 10.0, 33.97], [-1.32, 12.01, 32.97], [0.86, 8.92, 45.08], [3.15, 8.15, 45.07], [0.58, 11.38, 45.31], [2.72, 10.67, 44.31], [0.23, 10.34, 43.04], [-0.49, 8.15, 43.04], [2.0, 8.53, 43.0], [2.72, 10.67, 41.98], [0.92, 8.89, 40.83], [3.08, 8.17, 40.83], [0.58, 11.38, 40.83], [2.72, 10.67, 39.73], [0.23, 10.31, 38.61], [-0.49, 8.18, 38.62], [2.0, 8.53, 38.61], [2.71, 10.67, 37.52], [0.94, 8.9, 36.39], [3.07, 8.17, 36.38], [0.57, 11.39, 36.41], [2.73, 10.66, 35.26], [0.18, 10.34, 34.25], [-0.51, 8.21, 34.27], [2.0, 8.54, 34.11], [3.08, 10.49, 33.04], [-4.84, 6.06, 45.08], [-2.54, 5.29, 45.07], [-5.11, 8.53, 45.31], [-2.98, 7.82, 44.31], [-5.46, 7.48, 43.04], [0.93, 12.43, 43.04], [-3.69, 5.68, 43.0], [-2.98, 7.82, 41.98], [-4.77, 6.04, 40.83], [-2.61, 5.32, 40.83], [-5.11, 8.53, 40.83], [-2.98, 7.82, 39.73], [-5.47, 7.46, 38.61], [0.94, 12.45, 38.62], [-3.69, 5.68, 38.61], [-2.98, 7.82, 37.55], [-4.74, 6.03, 36.37], [-2.64, 5.33, 36.39], [-5.11, 8.53, 36.39], [-2.99, 7.82, 35.26], [-5.47, 7.45, 34.2], [0.94, 12.49, 34.27], [-3.68, 5.63, 34.05], [-2.97, 7.81, 33.26], [-0.57, 4.64, 45.08], [1.73, 3.87, 45.07], [-0.84, 7.11, 45.31], [1.29, 6.4, 44.31], [-1.19, 6.06, 43.04], [-1.92, 3.88, 43.04], [0.58, 4.26, 43.0], [1.29, 6.39, 41.98], [-0.5, 4.62, 40.83], [1.66, 3.89, 40.83], [-0.84, 7.11, 40.83], [1.29, 6.39, 39.73], [-1.2, 6.04, 38.61], [-1.91, 3.9, 38.62], [0.58, 4.25, 38.61], [1.3, 6.39, 37.51], [-0.48, 4.6, 36.39], [1.63, 3.9, 36.36], [-0.83, 7.11, 36.42], [1.29, 6.4, 35.27], [-1.21, 6.05, 34.27], [-1.89, 3.85, 34.22], [0.59, 4.31, 34.03], [0.76, 6.66, 33.08], [5.13, 7.49, 45.08], [0.3, 13.85, 45.07], [-2.27, 2.83, 45.31], [-0.13, 2.12, 44.31], [4.5, 8.91, 43.04], [3.78, 6.73, 43.04], [6.27, 7.11, 43.0], [-0.13, 2.12, 41.98], [5.19, 7.47, 40.83], [0.24, 13.87, 40.83], [-2.27, 2.83, 40.83], [-0.13, 2.12, 39.73], [4.5, 8.89, 38.61], [3.78, 6.75, 38.62], [6.27, 7.11, 38.61], [-0.13, 2.12, 37.54], [5.23, 7.46, 36.37], [0.21, 13.89, 36.36], [-2.27, 2.82, 36.4], [-0.12, 2.11, 35.25], [4.52, 8.86, 34.18], [3.82, 6.77, 34.31], [6.28, 7.07, 33.97], [-0.12, 2.13, 33.23]], "largest_force_eV_per_A": 0.047}, "notes_on_the_results": {"warnings": ["Alone, the slab of Sr₃GeO has states deep in its gap, as a face that isn't fully reconstructed does. Its bare levels, the dipole and the work may therefore be far from a real surface's, and so may the line-up where the crystals hardly bond.", "The Fermi level has reached r²SCAN's own valence band, whose carriers hold it back, so the barriers are less sure. The edges are read just behind the relaxed atoms.", "A negative barrier's size isn't reliable, since the edges were corrected after the charge had settled, and the k-mesh misses the band's extremum. It means that there is little or no barrier, and that the other is about the gap.", "The joined cell has rearranged, moving an atom of O in Sr₃GeO by 4.4 Å, and another search could end elsewhere.", "The crystals have begun to react or mix, and the values include that. These atoms have lost at least half of their shortest bonds to their own crystal, and are bonded to the other: 1 Sr of Sr₃GeO (from O to Cr).", "Alone, the slab of Sr₃GeO has rearranged, moving an atom of O by 4.6 Å, much as in the joined cell. Its bare levels are that slab's, and the work is measured against it."]}, "run_times": ["structure search with the learned potential PET-MAD and D3 (220 atoms): 567 s on 16 vCPUs (Intel Xeon).", "r²SCAN+rVV10 potentials and edges of a bulk crystal in our DFT code (20 atoms): 9 s on 16 vCPUs (AMD EPYC).", "HSE06 band edges of a bulk crystal in our DFT code (20 atoms): 9 s on 60 vCPUs (AMD EPYC).", "r²SCAN+rVV10 relaxation of a slab in our DFT code, 6 runs (100 to 220 atoms): 150 to 3,987 s each on 16 vCPUs (Intel Xeon).", "r²SCAN+rVV10 single point of a slab in our DFT code, 2 runs (220 atoms): 621 to 817 s each on 60 vCPUs (Intel Xeon).", "r²SCAN+rVV10 single point of a slab in our DFT code, 3 runs (100 to 120 atoms): 236 to 391 s each on 16 vCPUs (Intel Xeon)."]}